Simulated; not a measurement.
{"reaction": "NbF5 + AlH3 → NbHF4 + AlH2F", "what": "Exchange of ligands in the gas: F on Nb changes places with H on the Al of AlH3.", "about": "One reaction of two uncharged molecules in the gas. The first is a precursor for atomic layer or chemical vapour deposition, a fragment of one or the product of its earlier exchanges, and the other a co-reactant, etchant, by-product or radical that it may meet. Such reactions run where doses overlap, and are only analogues of those on a surface. The reaction was listed by rule, so the same pair may react faster in another way, and its molecules may never have been made. Each is taken as a monomer, though some, such as BH3 and many of Al's, dimerise. Formulas show which atoms are joined, and no multiple bonds.", "method": {"program": "PySCF 2.15.1, in Gaussian basis sets with density fitting. Elements beyond Kr have scalar-relativistic core potentials, and lighter ones no relativity.", "search": "The learned potential OrbMol-v2 searched each molecule's shapes, conformers and spins. It sought the path from random guesses with the bonds half made, and by drawing the free molecules together, and followed each saddle down on both sides. Isomers of one complex are taken to interconvert freely.", "structures": "The lowest few forms of each molecule and the lowest path's saddles were relaxed in ωB97X-D3(BJ), in def2-TZVP with def2-SVP on C and H. So were that path's intermediates, and the reactants' complex and the deepest one where the potential binds them by over 34 kJ/mol, in one whole spin. That functional also gave the harmonic vibrations (by finite differences), the dipoles, the Mayer bond orders and the Hirshfeld charges, whose free atoms are spherical, spin-restricted Hartree–Fock ones.", "energies": "Single points on those structures in def2-TZVPD, with no counterpoise correction. ωB97M-V is the main method, and each molecule has the spin that is lowest in it. Open shells are unrestricted, and so is a singlet saddle, pair's complex or molecule with a partly filled d shell, where ωB97X-D3(BJ) finds that lower. Those states were tested for stability only in that functional, from which the others start. The d⁰ molecules of Cr, Ru and Os were tested too, unless a doubt says otherwise, but are taken as open shells only where all four functionals prefer that by 8 kJ/mol or more, since exact exchange favours it. Other singlet molecules are restricted and untested. r²SCAN has no exact exchange, and usually puts barriers too low. Spin–orbit coupling is left out, but for the levels of free O, OH and halogen atoms, which are from separate first-order PBE0 runs in our DFT code.", "CCSD(T)": "On restricted Hartree–Fock orbitals with a frozen core, in def2-TZVPP, plus MP2's change on going to def2-QZVPP. It isn't extrapolated to a complete basis. Transition metals' outer s and p shells, and the d shells of Ga to Br and In to I, are correlated in these valence bases with no counterpoise correction, which overbinds their saddles and complexes (by up to 26 kJ/mol, or 39%, in a few tests in MP2).", "thermal_terms": "Ideal gases at 1 bar, of rigid rotors with unscaled harmonic vibrations, each in one conformer. The entropy of modes under about 100 cm⁻¹ is damped by Grimme's formula. All the methods share these terms.", "rates": "Transition-state theory from the free reactants over each saddle, with Eckart's tunnelling. That is in series with their meeting, as hard spheres 5 Å across, and with the products' parting, by detailed balance with such a meeting (or for a single product, with its falling apart at kT/h). They're forward rates, in the limit of high pressure, with any complex in a steady state. An error of 10 kJ/mol changes one eightfold at 300 °C. The shared entropies' error can be tenfold too, and isn't in the spread."}, "known_errors": ["Against measurements on small molecules, ωB97M-V missed three of our five marks. Its reaction enthalpies are off by 7 kJ/mol on average (8%) in 27 cases with no transition metal, which passed, and by 20 (24%) in 14 with one, which missed. Its 16 rates of abstraction are off threefold on average, which passed. Its 12 other rates are off twentyfold, and their changes between like cases by 106%, which missed. The worst are its only two of transition metals: Ti(NMe2)4 with NH3 is ten million times too slow, for no known reason, and Fe(CO)4 with H2, which changes spin, 20,000 times too fast. Its 20 activation energies are off by 7 kJ/mol (42%), which missed. In that order CCSD(T), which lacks that Ti case, is off by 6%, 16%, elevenfold, eightfold and 21%. Four more cases have no calculated rate. Nearly all the rates are of silanes and germanes, and none is of Mo, W, Ru, Rh or Ir, nor of an exchange between centres, a silylation, an addition to an oxo or a transfer of O.", "In 47 random cases with a rate, most of them small, a separate search from other random starts gave one over ten times higher in 1 (2%), by 300,000 times, and over ten times lower in 2.", "DFT refines only the potential's lowest saddle for a stage, unless that fails. "], "molecules": {"NbF5": {"spin": "singlet", "reacting_bonds": ["Nb–F 1.87 Å, order 0.93"], "charges_e": ["Nb +1.16"], "dipole_D": 0.01, "symmetry_number": 6}, "AlH3": {"spin": "singlet", "reacting_bonds": ["Al–H 1.59 Å, order 0.95"], "charges_e": ["Al +0.49"], "dipole_D": 0.0, "symmetry_number": 6}, "NbHF4": {"spin": "singlet", "reacting_bonds": ["Nb–H 1.73 Å, order 0.96"], "charges_e": ["Nb +1.05"], "dipole_D": 0.09, "symmetry_number": 2}, "AlH2F": {"spin": "singlet", "reacting_bonds": ["Al–F 1.66 Å, order 1.08"], "charges_e": ["Al +0.61"], "dipole_D": 1.37, "symmetry_number": 2}}, "reaction_enthalpy_at_298_K_kJ_mol": {"ωB97M-V": -29.1, "PW6B95-D3(BJ)": -28.5, "PBE0-D3(BJ)": -24.7, "r²SCAN-D4": -17.2, "CCSD(T)": -31.4, "range": "14.2 kJ/mol, 54% of their mean size", "signs": "agree"}, "of_which_zero_point_kJ_mol": 5.6, "reaction_entropy_at_298_K_J_mol_K": 23.3, "ωB97M-V_reaction_free_energy_at_1_bar_kJ_mol": {"100 °C": -37.9, "200 °C": -40.4, "300 °C": -42.9, "400 °C": -45.3}, "paths": [{"whole_spin": "singlet", "tries": 64, "path": "The lowest found. A lower one may exist.", "stages": [{"no_barrier": "On the potential the free reactants can fall together into an intermediate with both the old and the new bonds with no barrier. ωB97X-D3(BJ) single points at 22 places on that approach, from +0 to -149 kJ/mol over those molecules in their lowest spins, show none over 4 kJ/mol, though one between two of them wouldn't show, and that functional and basis tend to bind more than ωB97M-V does."}, {"saddle_between": "an intermediate with both the old and the new bonds and the products' complex, by descents in DFT", "imaginary_mode_cm-1": "227i", "enthalpy_over_the_free_reactants_at_298_K_kJ_mol": {"ωB97M-V": -87.3, "PW6B95-D3(BJ)": -93.2, "PBE0-D3(BJ)": -82.8, "r²SCAN-D4": -85.9, "CCSD(T)": -90.9, "range": "10.4 kJ/mol, 12% of their mean size", "signs": "agree"}, "of_which_zero_point_kJ_mol": 12.6, "entropy_at_298_K_J_mol_K": -146.0, "parting": ["Nb–F 2.18 Å, order 0.31", "Al–H 2.01 Å, order 0.18"], "forming": ["Nb–H 1.80 Å, order 0.78", "Al–F 1.77 Å, order 0.69"], "other_bonds_between_the_two": ["Nb–Al 2.94 Å, order 0.16", "F–Al 2.31 Å, order 0.19"], "charge_on_the_first_reactants_atoms_e": -0.03, "structure_Å": "Nb 0.00 0.00 0.00; F 0.17 2.06 0.69; F 0.33 -0.20 1.81; F 1.72 0.03 -0.64; F -0.47 -1.63 -0.68; F -1.84 0.56 0.15; Al -1.12 2.70 -0.34; H -0.27 1.17 -1.34; H -0.61 3.48 -1.62; H -2.38 3.15 0.47"}], "lowest_complexes_found": [{"what": "the products' complex", "enthalpy_over_the_free_reactants_at_298_K_kJ_mol": {"ωB97M-V": -146.3, "PW6B95-D3(BJ)": -149.6, "PBE0-D3(BJ)": -142.5, "r²SCAN-D4": -140.3, "range": "9.3 kJ/mol, 6% of their mean size", "signs": "agree"}, "entropy_at_298_K_J_mol_K": -133.7, "parting": ["Nb–F 3.90 Å, order 0.00", "Al–H 3.56 Å, order 0.00"], "forming": ["Nb–H 1.71 Å, order 0.98", "Al–F 1.65 Å, order 1.11"], "other_bonds_between_the_two": ["Nb–Al 2.96 Å, order 0.21", "Nb–H 1.87 Å, order 0.61", "F–Al 1.76 Å, order 0.70"], "charge_on_the_first_reactants_atoms_e": -0.21}, {"what": "an intermediate with both the old and the new bonds", "enthalpy_over_the_free_reactants_at_298_K_kJ_mol": {"ωB97M-V": -122.2, "PW6B95-D3(BJ)": -125.3, "PBE0-D3(BJ)": -120.2, "r²SCAN-D4": -126.6, "range": "6.4 kJ/mol, 5% of their mean size", "signs": "agree"}, "entropy_at_298_K_J_mol_K": -142.4, "parting": ["Nb–F 2.11 Å, order 0.35", "Al–H 1.74 Å, order 0.39"], "forming": ["Nb–H 1.91 Å, order 0.56", "Al–F 1.80 Å, order 0.61"], "other_bonds_between_the_two": ["Nb–Al 2.97 Å, order 0.21"], "charge_on_the_first_reactants_atoms_e": 0.0}]}], "rates": {"°C": [100, 200, 300, 400], "log10_rate_constant_cm3_per_molecule_and_s": {"ωB97M-V": [-9.4, -9.3, -9.3, -9.2], "PW6B95-D3(BJ)": [-9.4, -9.3, -9.3, -9.2], "PBE0-D3(BJ)": [-9.4, -9.3, -9.3, -9.2], "r²SCAN-D4": [-9.4, -9.3, -9.3, -9.2], "CCSD(T)": [-9.4, -9.3, -9.3, -9.2], "range": [0.0, 0.0, 0.0, 0.0]}, "ωB97M-V_log10_chance_per_collision": [0.0, 0.0, 0.0, 0.0], "ωB97M-V_limited_at_300_°C_by": "the reactants' meeting, so this is only a ceiling, and the need to line up can make the real rate far lower", "ωB97M-V_tunnelling_factor_at_the_highest_saddle": [1.0, 1.0, 1.0, 1.0]}, "doubts": ["Some of these results are doubtful; see the notes after them."], "notes_on_the_results": {"doubts": ["Its highest saddle lies below the free reactants in electronic energy, where transition-state theory overstates the rate."]}, "run_times": ["search over shapes, conformers and spins, with the learned potential OrbMol-v2, 4 runs (4 to 6 atoms): 10 to 25 s each on 4 vCPUs (AMD EPYC, Intel Xeon).", "ωB97X-D3(BJ) relaxations and vibrations, and single points in four functionals, in PySCF, 2 runs (6 atoms): 133 to 174 s each on 8 vCPUs (AMD EPYC).", "ωB97X-D3(BJ) relaxations and vibrations, and single points in four functionals, in PySCF, 2 runs (4 atoms): 15 to 22 s each on 4 vCPUs (AMD EPYC).", "search for a reaction's path, with the learned potential OrbMol-v2 (10 atoms): 180 s on 16 vCPUs (Intel Xeon).", "ωB97X-D3(BJ) single points along a path, in PySCF (10 atoms): 190 s on 8 vCPUs (AMD EPYC).", "ωB97X-D3(BJ) saddle search and vibrations, and single points in four functionals, in PySCF (10 atoms): 1,082 s on 8 vCPUs (AMD EPYC).", "ωB97X-D3(BJ) relaxation of a complex, its vibrations, and single points in four functionals, in PySCF, 2 runs (10 atoms): 556 to 617 s each on 8 vCPUs (AMD EPYC, Intel Xeon).", "CCSD(T) in a triple-zeta basis, and MP2 in that and a quadruple-zeta one, in PySCF (10 atoms): 1,348 s on 16 vCPUs (Intel Xeon).", "CCSD(T) in a triple-zeta basis, and MP2 in that and a quadruple-zeta one, in PySCF, 2 runs (6 atoms): 269 to 463 s each on 8 vCPUs (AMD EPYC).", "CCSD(T) in a triple-zeta basis, and MP2 in that and a quadruple-zeta one, in PySCF, 2 runs (4 atoms): 7 to 49 s each on 4 vCPUs (AMD EPYC)."]}